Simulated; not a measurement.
{"material": "amorphous Si₅₉Al₄₁ oxynitride with 17% N", "family": "silicate, aluminate and oxynitride glasses", "design": {"Al": 41, "Mg": 0, "Sr": 0, "La": 0, "Y": 0, "Sc": 0, "Ta": 0, "Ti": 0, "nitrogen": 17}, "nominal_atomic_percent": {"Si": 22.23, "Al": 15.45, "O": 51.73, "N": 10.6}, "method": "One small cell of this glass, which a learned potential quenched from the melt. r²SCAN in the DFT code relaxed the atoms without spin, in a cell whose volume the potential had set, and HSE06 was run on the result. A gap lies between a cell's highest filled and lowest empty levels at Γ, so tail and defect states count. The formation energy is from the elements' crystals and O₂ and N₂ molecules, with no correction. The quench is many orders of magnitude faster than any real melt's, and the glass has no hydrogen or pores, so a deposited film may be denser or lighter. This composition may crystallise, unmix or lose nitrogen when it is really melted.", "check_against_measurements": "None of these values has been checked against measurements.", "atoms_in_the_cell": {"Al": 12, "N": 8, "O": 42, "Si": 18}, "shows_crystalline_order": false, "formation_energy_ev_per_atom": -2.653, "r2scan_gap_ev": 4.079, "hse06_gap_ev": 5.068, "relaxation": {"converged": true, "steps": 6, "energy_change_ev": -0.088, "largest_force_left_ev_per_angstrom": 0.056}, "structure_from_the_learned_potential": {"cubic_cell_side_angstrom": 10.085, "positions_angstrom": {"Al": [[4.711, 5.222, 5.345], [10.027, 7.444, 7.965], [2.487, 0.295, 3.997], [0.642, 9.813, 2.082], [8.953, 6.924, 5.378], [5.526, 6.656, 0.374], [0.112, 1.487, 4.937], [5.842, 9.578, 1.464], [7.552, 8.236, 8.513], [0.527, 6.791, 2.707], [2.739, 1.809, 8.921], [5.055, 1.976, 6.44]], "N": [[8.287, 7.059, 7.153], [5.106, 3.412, 2.238], [3.541, 2.998, 10.047], [2.385, 7.024, 2.695], [6.703, 2.161, 7.239], [4.142, 3.283, 5.094], [3.039, 6.12, 5.542], [9.698, 0.296, 0.712]], "O": [[5.485, 8.204, 5.425], [5.838, 5.485, 6.646], [1.716, 4.871, 0.539], [8.568, 2.334, 9.317], [0.1, 5.013, 2.577], [8.019, 8.062, 4.472], [6.179, 9.403, 3.12], [4.402, 0.411, 6.014], [2.384, 3.645, 2.897], [7.268, 8.894, 0.561], [3.098, 0.147, 9.089], [7.013, 0.279, 5.358], [1.022, 1.968, 8.967], [5.522, 5.45, 3.858], [0.611, 7.191, 4.492], [9.12, 7.907, 9.435], [9.711, 2.88, 4.078], [9.785, 8.168, 1.888], [5.335, 1.01, 0.849], [2.391, 9.502, 2.082], [7.711, 4.567, 8.223], [6.193, 3.229, 9.803], [6.537, 5.847, 1.486], [9.234, 1.144, 6.307], [0.316, 2.737, 1.276], [3.627, 1.365, 3.291], [3.684, 8.313, 7.485], [7.651, 4.009, 2.878], [2.436, 7.897, 10.028], [2.906, 8.766, 4.876], [7.568, 9.813, 7.912], [8.816, 5.307, 4.83], [1.128, 8.704, 7.917], [3.468, 2.35, 7.345], [1.893, 1.517, 5.342], [0.714, 6.176, 7.125], [4.677, 8.162, 1.164], [1.602, 3.936, 6.178], [4.164, 5.691, 0.163], [0.666, 0.277, 3.719], [6.403, 6.9, 8.877], [2.829, 5.029, 8.171]], "Si": [[1.234, 3.962, 1.785], [3.11, 4.627, 9.738], [2.059, 5.397, 6.789], [9.928, 1.829, 10.033], [8.903, 8.907, 0.631], [7.274, 3.038, 8.617], [6.194, 4.731, 2.597], [3.86, 2.947, 3.319], [7.047, 5.894, 7.597], [2.329, 7.186, 4.429], [2.56, 8.812, 8.628], [3.014, 8.072, 1.469], [7.714, 0.828, 6.735], [5.048, 2.594, 0.693], [4.18, 8.924, 6.066], [9.008, 4.237, 3.686], [6.705, 8.968, 4.553], [2.694, 2.796, 5.959]]}}, "structure_relaxed_by_dft": {"cubic_cell_side_angstrom": 10.085, "positions_angstrom": {"Al": [[4.732, 5.216, 5.341], [10.007, 7.393, 7.984], [2.497, 0.296, 3.985], [0.677, 9.807, 2.062], [8.93, 6.941, 5.357], [5.532, 6.642, 0.378], [0.114, 1.493, 4.941], [5.84, 9.601, 1.482], [7.541, 8.235, 8.486], [0.559, 6.774, 2.688], [2.733, 1.814, 8.921], [5.073, 1.969, 6.438]], "N": [[8.276, 7.056, 7.139], [5.106, 3.418, 2.239], [3.537, 3.003, 10.042], [2.412, 7.021, 2.691], [6.706, 2.175, 7.263], [4.143, 3.278, 5.085], [3.042, 6.099, 5.533], [9.751, 0.264, 0.663]], "O": [[5.504, 8.228, 5.486], [5.836, 5.456, 6.669], [1.697, 4.874, 0.53], [8.555, 2.317, 9.34], [0.115, 5.003, 2.578], [8.026, 8.14, 4.505], [6.11, 9.401, 3.15], [4.372, 0.412, 6.044], [2.39, 3.617, 2.871], [7.283, 8.928, 0.598], [3.067, 0.146, 9.075], [6.956, 0.348, 5.357], [1.015, 1.976, 8.935], [5.579, 5.455, 3.879], [0.625, 7.191, 4.472], [9.087, 7.872, 9.446], [9.717, 2.896, 4.092], [9.817, 8.155, 1.88], [5.322, 1.013, 0.835], [2.427, 9.507, 2.072], [7.73, 4.576, 8.265], [6.185, 3.25, 9.82], [6.547, 5.833, 1.48], [9.227, 1.118, 6.298], [0.336, 2.714, 1.267], [3.641, 1.356, 3.283], [3.643, 8.299, 7.485], [7.657, 3.979, 2.861], [2.41, 7.905, 10.032], [2.92, 8.759, 4.864], [7.569, 9.803, 7.883], [8.788, 5.341, 4.783], [1.078, 8.686, 7.94], [3.482, 2.374, 7.348], [1.896, 1.514, 5.346], [0.707, 6.167, 7.094], [4.694, 8.168, 1.146], [1.604, 3.925, 6.194], [4.146, 5.704, 0.184], [0.678, 0.286, 3.698], [6.396, 6.913, 8.873], [2.826, 5.038, 8.176]], "Si": [[1.241, 3.945, 1.774], [3.102, 4.637, 9.746], [2.057, 5.388, 6.79], [9.937, 1.827, 10.016], [8.912, 8.892, 0.629], [7.274, 3.047, 8.65], [6.209, 4.719, 2.598], [3.868, 2.941, 3.321], [7.05, 5.881, 7.608], [2.34, 7.177, 4.427], [2.524, 8.812, 8.627], [3.037, 8.074, 1.455], [7.7, 0.846, 6.731], [5.04, 2.598, 0.694], [4.172, 8.925, 6.089], [9.005, 4.239, 3.674], [6.683, 9.017, 4.581], [2.7, 2.791, 5.966]]}}, "run_times": ["a learned potential's quench at 7 K/ps in LAMMPS, 4 melts to a run, 4 runs (398 to 401 atoms): 3,832 to 6,071 s each on 4 vCPUs (AMD EPYC).", "a learned potential's quench of 6 small cells in LAMMPS (77 atoms): 276 s on 4 vCPUs (AMD EPYC).", "r²SCAN relaxation, 6 runs (77 to 82 atoms): 18 to 38 s each on 16 vCPUs (AMD EPYC).", "r²SCAN single point, 6 runs (77 to 82 atoms): 6 to 13 s each on 16 vCPUs (AMD EPYC, Intel Xeon).", "HSE06 single point, 6 runs (77 to 82 atoms): 19 to 54 s each on 16 vCPUs (AMD EPYC, Intel Xeon)."]}